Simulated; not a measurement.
{"material": "I4/mmm ZrAl₃(001) on F-43m ZnS(110)", "family": "metals on semiconductors and insulators", "design": {"substrate": "ZnS", "film": "ZrAl3", "fit": 1}, "method": "One abrupt interface between two stoichiometric slabs in vacuum, at 0 K, with the film strained to the substrate. Indices are on the axes of each space group's standard setting. Each crystal was relaxed beforehand in r²SCAN+rVV10 in VASP. The learned potential PET-MAD ranked its faces and endings, and with D3 chose the arrangement, and but for magnetic metals and some other magnets set the film's thinning and inner displacements and each slab's far face, which DFT holds as they are. r²SCAN+rVV10 in our DFT code (PAW, 480 eV, dipole correction) relaxed up to 6 Å on each side of the interface, and the same atoms of each slab alone, for up to three pairs of endings. The values are those of the pair with the highest work of separation less the cost of its two cuts, which is the potential's less what the bare slabs gain in DFT. Band edges are those of the unstrained bulk crystals in HSE06, plus any spin–orbit shift from r²SCAN in VASP, lined up by the atoms' potentials in each slab's middle, and followed to the interface along any field there.", "check_against_measurements": {"summary": "The barriers were compared with published measurements on 249 pairs, whatever face was measured and with a pair's two barriers related by its measured gap, and were 0.45 eV off for electrons and 0.53 for holes (root mean square), with the largest misses on wide gaps. Their differences between two substrates under one metal beat predicting none, though for electrons only narrowly without the gaps of over 5 eV, but those between two metals on one substrate didn't: they were 0.44 eV off against 0.38, though 70% of those measured at 0.2 eV or more had the right sign. The works were compared with those of 62 pairs, mostly from liquid drops on ceramics or glass and then raised by 28% (the median by which the solid metals' calculated surface energies exceed their liquids' measured surface tensions), and were 0.76 J/m² too high on average, most of all on nitrides, SiC and diamond, and their differences were worse than predicting none (1.04 against 0.54 J/m²). The dipole is unchecked. Where two metals' barriers were calculated to differ by 0.65 eV or more, the measured difference was typically a third of that, so a ranking of metals is the calculation's, and may not hold in real contacts. The 25 electron barriers that were calculated at 0.6 eV or less, with 1.5 eV or more for holes, were 0.5 eV too low on average. About a fifth of the library was added after this comparison: most of its magnets, ordered alloys and semimetals, every crystal of over 24 atoms, and those with Pr, Nd or a noble gas. Eleven electron barriers with those metals, seven of them Cr's, were then 0.77 eV off, or 0.43 without Cr on BN, which was 2.2 eV too low. Three more were stopped unfinished.", "properties": {"electron barrier": {"bar": "missed, with an error in a change of substrate of 0.63 eV, against a bar of 0.40 and 1.31 for predicting no change", "least_change_taken_as_resolved": "0.65 eV"}, "hole barrier": {"bar": "missed, with an error in a change of substrate of 0.80 eV, against a bar of 0.40 and 1.71 for predicting no change", "least_change_taken_as_resolved": "0.8 eV"}}, "failed": {"a barrier's change between two metals on one substrate": "an error of 0.44 eV, against a bar of 0.40 and 0.38 for predicting no change", "work of separation": "an error in a change of 1.04 J/m², against a bar of 0.45 and 0.54 for predicting no change"}}, "known_limit": "Against measurements of liquid metals on crystals with a gap, this method's works of separation did worse than predicting no change. They are those of ideal, clean faces, and can be many times the measured ones, above all on diamond, SiC and nitrides. Our DFT code often warns that a k-mesh, which is shifted off Γ, lacks the crystal's symmetry. For 107 bulk crystals with that warning, the HSE06 gaps were within 0.1 eV of VASP's. Its effect on the slabs is untested.", "warnings": ["Nothing tests how far the two crystals would react in time, or whether this interface could be grown. Other faces, endings or oxygen contents can give very different values."], "caution": "Some of these results are doubtful; see the notes after them.", "substrate": {"formula": "ZnS", "space_group": "F-43m", "lattice_lengths_A": [5.37, 5.37, 5.37], "face": "(110)", "cells_in_the_ending": 1, "outer_planes_before_relaxing": "ZnS, ZnS at 1.9 Å", "on_the_relaxed_bare_face": "each element's outermost atom lies at a depth of 0.0 Å for S and 0.6 Å for Zn", "hse06_gap_eV": 3.4, "r2scan_rvv10_gap_without_spin_orbit_coupling_eV": 2.7, "spin_orbit_coupling_included": true, "bare_ionisation_energy_eV": 6.79, "bare_electron_affinity_eV": 3.39}, "film": {"formula": "ZrAl3", "space_group": "I4/mmm", "lattice_lengths_A": [3.994, 3.994, 17.179], "face": "(001)", "cells_in_the_ending": 1, "outer_planes_before_relaxing": "ZrAl, Al₂ at 2.2 Å", "on_the_relaxed_bare_face": "each element's outermost atom lies at a depth of 0.0 Å for Al and 0.2 Å for Zr", "note": "The lattice lengths are the unstrained crystal's, and the bare levels the strained film's.", "bare_work_function_eV": 4.27}, "fit": "4 cells of ZrAl₃(001) on 3 of ZnS(110), with [1-10] along [001], in 61.2 Å² and 124 atoms; the film is strained by +0.9% and −4.9% in the plane and +1.3% along its normal", "values": {"electron_barrier_eV": 1.22, "hole_barrier_eV": 2.18, "work_of_separation_J_per_m2": 1.28, "shortest_distance_across_A": 2.53, "interface_dipole_eV": -0.34}, "standard_errors": {}, "definitions": {"electron_barrier_eV": "The substrate's conduction edge less the Fermi level.", "hole_barrier_eV": "The Fermi level less the substrate's valence edge.", "work_of_separation_J_per_m2": "The energy to part the interface into two relaxed slabs, with the film still strained.", "shortest_distance_across_A": "The shortest distance between an atom of the substrate and one of the film.", "interface_dipole_eV": "How far joining raises the film's levels against the substrate's, from where a common vacuum level puts them."}, "search": ["the learned potential PET-MAD, with D3's dispersion, relaxed 32 placings of 2 pairs of endings, and has a work of separation of 1.30 J/m² for this one", "ZnS ends, before relaxing and in one cell of its face, in ZnS, ZnS at 1.9 Å", "ZrAl₃ ends, before relaxing and in one cell of its face, in ZrAl, Al₂ at 2.2 Å"], "other_endings": ["in the same DFT with ZrAl₃ ending in Al₂, ZrAl at 2.2 Å, which ranks 0.28 J/m² behind: electron barrier 1.42 eV, hole barrier 1.99 eV, dipole −0.60 eV and work of separation 1.01 J/m², with a bare work function of 4.21 eV for ZrAl₃ and Al–S nearest across (its joined cell's furthest atom, of Zn, moved 0.31 Å)"], "bonding": "shortest distance across 2.53 Å (Al–S, the film's atom first); contacts within 1.17 times their covalent radii and 0.7 Å of both atoms' shortest: Al–S 3.3 per nm² at 2.53–2.55 Å, Zr–S 8.2 per nm² at 2.55–2.79 Å, Al–Zn 4.9 per nm² at 2.58–2.73 Å, Zr–Zn 9.8 per nm² at 2.84–3.03 Å", "structure": {"cell_A": [[0.0, 5.37, 0.0], [-11.392, 0.0, 0.0], [0.0, 0.0, 48.0]], "symbols": "Zn S Zn S Zn S Zn S Zn S Zn S Zn S Zn S Zn S Zn S Zn S Zn S Zn S Zn S Zn S Zn S Zn S Zn S Zn S Zn S Zn S Zn S Zn S Zn S Zn S Zn S Zn S Zn S Zn S Zn S Al Al Al Zr Al Al Zr Al Al Al Al Zr Al Al Zr Al Al Al Al Zr Al Al Zr Al Al Al Al Zr Al Al Zr Al Al Al Al Zr Al Al Zr Al Al Al Al Zr Al Al Zr Al Al Al Al Zr Al Al Zr Al Al Al Al Zr Al Al Zr Al", "substrate_atoms": 60, "positions_from_the_learned_potential_A": [[-5.7, 3.07, 7.33], [-3.8, 4.12, 6.77], [-7.59, 5.37, 8.71], [-5.7, 1.34, 8.81], [-5.7, 2.7, 10.71], [-7.59, 4.05, 10.66], [-3.8, 5.37, 12.58], [-5.7, 1.34, 12.58], [-5.7, 2.69, 14.48], [-3.8, 4.03, 14.48], [-7.6, 0.0, 16.38], [-5.7, 1.34, 16.38], [-5.7, 2.69, 18.28], [-7.6, 4.03, 18.28], [-7.56, 0.02, 20.16], [-5.7, 1.39, 20.25], [-5.73, 2.73, 22.17], [-7.61, 4.1, 22.09], [-8.58, 4.51, 24.16], [-5.48, 1.71, 24.27], [-1.9, 3.07, 7.33], [-0.0, 4.12, 6.77], [-3.8, 5.37, 8.71], [-1.9, 1.34, 8.81], [-1.9, 2.7, 10.71], [-3.8, 4.05, 10.66], [-0.0, 5.37, 12.58], [-1.9, 1.34, 12.58], [-1.9, 2.69, 14.48], [-0.0, 4.03, 14.48], [-3.8, 0.0, 16.38], [-1.9, 1.34, 16.38], [-1.9, 2.69, 18.28], [-3.8, 4.03, 18.28], [-3.83, 0.0, 20.18], [-1.92, 1.32, 20.14], [-1.91, 2.7, 21.98], [-3.81, 4.03, 22.09], [-3.6, 5.2, 24.06], [-1.69, 1.16, 23.69], [-9.5, 3.07, 7.33], [-7.6, 4.12, 6.77], [-11.39, 5.37, 8.71], [-9.49, 1.34, 8.81], [-9.49, 2.7, 10.71], [-11.39, 4.05, 10.66], [-7.6, 5.37, 12.58], [-9.49, 1.34, 12.58], [-9.49, 2.69, 14.48], [-7.6, 4.03, 14.48], [0.0, 0.0, 16.38], [-9.49, 1.34, 16.38], [-9.49, 2.69, 18.28], [0.0, 4.03, 18.28], [-0.02, 5.37, 20.17], [-9.49, 1.29, 20.15], [-9.42, 2.63, 21.97], [-11.34, 3.93, 22.0], [-0.07, 4.82, 24.11], [-9.21, 1.8, 24.21], [-0.24, 4.75, 41.23], [-3.09, 4.75, 41.23], [-1.67, 0.72, 39.09], [-1.67, 3.4, 39.0], [-3.09, 4.75, 36.93], [-0.24, 4.75, 36.93], [-1.66, 3.4, 34.87], [-1.66, 0.72, 34.79], [-3.08, 4.74, 32.61], [-0.24, 4.75, 32.61], [-1.66, 3.4, 30.49], [-1.66, 0.71, 30.35], [-3.09, 2.04, 28.3], [-0.24, 2.04, 28.28], [-1.68, 0.67, 26.2], [-1.65, 3.36, 26.24], [-5.93, 4.75, 41.23], [-8.79, 4.75, 41.23], [-7.36, 0.72, 39.09], [-7.36, 3.4, 39.0], [-8.78, 4.75, 36.93], [-5.94, 4.75, 36.93], [-7.36, 3.4, 34.87], [-7.36, 0.72, 34.79], [-8.78, 4.74, 32.61], [-5.93, 4.75, 32.61], [-7.36, 3.42, 30.46], [-7.36, 0.74, 30.35], [-8.76, 2.09, 28.26], [-5.95, 2.08, 28.27], [-7.35, 0.9, 26.04], [-7.33, 3.59, 26.33], [-3.09, 2.06, 41.23], [-5.94, 2.06, 41.23], [-4.52, 3.4, 39.09], [-4.51, 0.72, 39.0], [-5.94, 2.06, 36.93], [-3.09, 2.06, 36.93], [-4.51, 0.72, 34.87], [-4.51, 3.4, 34.79], [-5.93, 2.06, 32.61], [-3.08, 2.06, 32.61], [-4.51, 0.71, 30.49], [-4.51, 3.39, 30.34], [-5.95, 4.78, 28.29], [-3.07, 4.71, 28.32], [-4.52, 3.34, 26.22], [-4.5, 0.65, 26.33], [-8.78, 2.06, 41.23], [-0.24, 2.06, 41.23], [-10.21, 3.4, 39.09], [-10.21, 0.72, 39.0], [-0.24, 2.06, 36.93], [-8.78, 2.06, 36.93], [-10.21, 0.72, 34.87], [-10.21, 3.4, 34.79], [-0.24, 2.06, 32.61], [-8.78, 2.06, 32.61], [-10.2, 0.72, 30.49], [-10.2, 3.4, 30.33], [-0.25, 4.72, 28.3], [-8.77, 4.79, 28.27], [-10.18, 3.38, 26.2], [-10.25, 0.68, 26.22]], "relaxed_positions_A": [[-5.7, 3.07, 7.33], [-3.8, 4.12, 6.77], [-7.59, 5.37, 8.71], [-5.7, 1.34, 8.81], [-5.7, 2.7, 10.71], [-7.59, 4.05, 10.66], [-3.8, 5.37, 12.58], [-5.7, 1.34, 12.58], [-5.7, 2.69, 14.48], [-3.8, 4.03, 14.48], [-7.6, 0.0, 16.38], [-5.7, 1.34, 16.38], [-5.7, 2.69, 18.28], [-7.6, 4.03, 18.28], [-7.57, 0.01, 20.17], [-5.71, 1.39, 20.24], [-5.74, 2.73, 22.19], [-7.62, 4.11, 22.11], [-8.59, 4.6, 24.18], [-5.44, 1.68, 24.24], [-1.9, 3.07, 7.33], [-0.0, 4.12, 6.77], [-3.8, 5.37, 8.71], [-1.9, 1.34, 8.81], [-1.9, 2.7, 10.71], [-3.8, 4.05, 10.66], [0.0, 5.37, 12.58], [-1.9, 1.34, 12.58], [-1.9, 2.69, 14.48], [0.0, 4.03, 14.48], [-3.8, 0.0, 16.38], [-1.9, 1.34, 16.38], [-1.9, 2.69, 18.28], [-3.8, 4.03, 18.28], [-3.84, -0.0, 20.19], [-1.92, 1.31, 20.12], [-1.92, 2.68, 21.99], [-3.8, 4.02, 22.09], [-3.65, 5.24, 24.06], [-1.7, 1.13, 23.68], [-9.5, 3.07, 7.33], [-7.6, 4.12, 6.77], [-11.39, 5.37, 8.71], [-9.49, 1.34, 8.81], [-9.49, 2.7, 10.71], [-11.39, 4.05, 10.66], [-7.6, 5.37, 12.58], [-9.49, 1.34, 12.58], [-9.49, 2.69, 14.48], [-7.6, 4.03, 14.48], [0.0, 0.0, 16.38], [-9.49, 1.34, 16.38], [-9.49, 2.69, 18.28], [0.0, 4.03, 18.28], [-0.02, 5.36, 20.18], [-9.49, 1.29, 20.14], [-9.41, 2.63, 21.97], [-11.34, 3.91, 21.99], [-0.07, 4.82, 24.1], [-9.17, 1.78, 24.18], [-0.23, 4.75, 41.26], [-3.08, 4.76, 41.26], [-1.66, 0.72, 39.12], [-1.66, 3.41, 39.03], [-3.08, 4.75, 36.96], [-0.23, 4.75, 36.96], [-1.65, 3.41, 34.9], [-1.65, 0.73, 34.82], [-3.08, 4.75, 32.64], [-0.23, 4.75, 32.64], [-1.65, 3.4, 30.49], [-1.65, 0.72, 30.38], [-3.06, 2.05, 28.32], [-0.23, 2.05, 28.29], [-1.68, 0.68, 26.19], [-1.66, 3.37, 26.17], [-5.93, 4.75, 41.26], [-8.78, 4.76, 41.26], [-7.36, 0.72, 39.12], [-7.35, 3.41, 39.03], [-8.78, 4.75, 36.96], [-5.93, 4.75, 36.96], [-7.35, 3.41, 34.9], [-7.35, 0.73, 34.82], [-8.77, 4.75, 32.64], [-5.92, 4.75, 32.64], [-7.35, 3.43, 30.48], [-7.35, 0.74, 30.37], [-8.75, 2.11, 28.3], [-5.95, 2.1, 28.31], [-7.34, 0.92, 26.09], [-7.31, 3.61, 26.34], [-3.08, 2.07, 41.26], [-5.93, 2.07, 41.26], [-4.51, 3.41, 39.12], [-4.51, 0.73, 39.03], [-5.93, 2.07, 36.96], [-3.08, 2.07, 36.96], [-4.5, 0.73, 34.9], [-4.5, 3.41, 34.82], [-5.92, 2.07, 32.64], [-3.08, 2.07, 32.64], [-4.49, 0.72, 30.49], [-4.5, 3.4, 30.39], [-5.92, 4.78, 28.32], [-3.06, 4.71, 28.34], [-4.5, 3.35, 26.27], [-4.49, 0.65, 26.37], [-8.77, 2.07, 41.26], [-0.23, 2.07, 41.26], [-10.2, 3.41, 39.12], [-10.2, 0.73, 39.03], [-0.23, 2.07, 36.96], [-8.78, 2.07, 36.96], [-10.2, 0.73, 34.9], [-10.2, 3.41, 34.82], [-0.23, 2.07, 32.64], [-8.77, 2.07, 32.64], [-10.2, 0.73, 30.48], [-10.19, 3.42, 30.37], [-0.25, 4.72, 28.3], [-8.77, 4.79, 28.29], [-10.17, 3.36, 26.2], [-10.24, 0.68, 26.2]], "largest_force_eV_per_A": 0.015}, "notes_on_the_results": {"warnings": ["The joined cell has rearranged, moving an atom of Zn in ZnS by 1.3 Å, and another search could end elsewhere."]}, "run_times": ["structure search with the learned potential PET-MAD and D3 (124 atoms): 158 s on 16 vCPUs (Intel Xeon).", "r²SCAN+rVV10 potentials and edges of a bulk crystal in our DFT code (2 atoms): 4 s on 16 vCPUs (AMD EPYC).", "HSE06 band edges of a bulk crystal in our DFT code (2 atoms): 9 s on 16 vCPUs (Intel Xeon).", "r²SCAN+rVV10 relaxation of a slab in our DFT code, 5 runs (60 to 124 atoms): 39 to 287 s each on 16 vCPUs (AMD EPYC, Intel Xeon).", "r²SCAN+rVV10 single point of a slab in our DFT code, 5 runs (60 to 124 atoms): 40 to 283 s each on 16 vCPUs (AMD EPYC, Intel Xeon)."]}